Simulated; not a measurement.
{"property": "nucleation of a metal on a surface: a small cluster, flat against heaped", "metal": "Zn", "atoms": 6, "substrate": "hydroxylated monoclinic HfO₂(-111), with 2.3 terminal OH and 2.3 bridging OH per nm²", "series": ["Zn clusters on hydroxylated monoclinic HfO₂(-111), with 2.3 terminal OH and 2.3 bridging OH per nm², by the number of atoms", "Clusters of 6 atoms on hydroxylated monoclinic HfO₂(-111), with 2.3 terminal OH and 2.3 bridging OH per nm², by the metal", "Clusters of 6 Zn atoms, by the substrate"], "slab": "The slab was cut from the bulk crystal, with 3 trilayers, of which the lowest is held. Water was split on it, at places that were sought with the learned potential PET-MAD and ranked in r²SCAN+rVV10. Its back has the same ending, which is held too. Its cell has 126 atoms. A terminal OH can lean over to bridge two Hf at almost no change of energy, so an adsorbate can move it. On the like face of ZrO₂ every OH is bridging.", "method": "Plane-wave PAW DFT, with a dipole correction, a 2×2 k-mesh and 0.03 eV of Gaussian smearing, from which the energies are extrapolated to none. r²SCAN+rVV10 (cutoff 570 eV) chose the structures. PBEsol (510 eV) and rev-vdW-DF2 (510 eV) relaxed those again wherever they give a value, with no wider search. All are on r²SCAN+rVV10's lattice. HSE06+D3(BJ) (510 eV) gives single points on r²SCAN+rVV10's structures. In the DFT code each final energy had a search for lower electronic states with collinear spins, which doesn't try every magnetic order. There is no spin–orbit, zero-point or thermal term, and no vibrations were calculated. The free atom is in each method's lowest state, which needn't be the real atom's.", "search": "The learned potentials PET-MAD-S v1.6.0 and PET-OMat-S v1.0.0 (with D3) and a third one relaxed 510 random, grown and altered starts, and any that split or came within 4.3 Å of its periodic image was dropped. r²SCAN+rVV10 at 450 eV on a 1×1 k-mesh shifted off Γ began to relax 27 of their low structures, and went on with 8, of which 2 had the full settings. A potential also chose some of the relaxations' steps, but every structure here ends on DFT's own forces (at most 0.06 eV/Å, or 0.08 in the other relaxed methods).", "definitions": "A cluster is heaped if an atom sits on top of others, or stands over 1.2 Å above one and clearly further from the slab, so an upright one counts. Any other is called flat, and can be tilted, puckered or even three-dimensional. Either may be a saddle. One under which a bond of the slab has parted counts apart, as reacted. Reactions, alloying and defects weren't searched for. But for their difference, the energies are of the lower of flat and heaped, and a positive binding is a gain.", "known_errors": "This method missed our own marks against measurements. In r²SCAN+rVV10, dimers' binding on metals had a median error of 47% (0.09 eV; always guessing the measured median gives 34%), too strong in 6 of 14, with the right sign in 10 of 11 changes over 0.1 eV. Lone atoms' binding, nearly all on metals, had a median error of 26% (0.53 eV; always guessing the measured median gives 15%), too strong in 21 of 26, with the right sign in 48 of 62 changes over 0.1 eV. Whether the flat cluster of six is the lower gave the observed wetting in 50 of 59 pairs, and wrongly said 'wets' in 9 and 'does not wet' in 0, while guessing that metals alone are wetted gets 50. No nitride, silica or passivated face was among these. A search of twice the effort from another seed, on 25 random pairs of this sort, ended over 0.1 eV lower for 8 of 129 structures and as much higher for 1 (by at most 1.2 eV, or 11% of that one's binding against free atoms). It found 6 forms that the first hadn't, and missed 3. With a denser mesh (and a metal one layer thicker) or a wider sheet, the binding per atom of 12 clusters of four against free atoms moved by at most 0.09 eV (2%). Heaped less flat moved by at most 0.11 eV (10% of its mean size), but for one case whose new search missed the lowest heap, by 2.0 eV.", "note": "Its flat form's atoms differ in height by 1.0 Å, so that form isn't a level layer.", "energies_eV": {"heaped less flat, for the whole cluster (positive if flat is lower)": {"r²SCAN+rVV10": -0.36, "PBEsol": -0.47, "HSE06+D3(BJ)": -0.39}, "binding per atom, against lone adatoms": {"r²SCAN+rVV10": 0.26, "PBEsol": 0.31, "rev-vdW-DF2": 0.1, "HSE06+D3(BJ)": 0.19}, "binding of the last atom, against a lone adatom": {"r²SCAN+rVV10": 0.18, "PBEsol": 0.35, "rev-vdW-DF2": 0.13}, "energy per atom over the bulk metal": {"r²SCAN+rVV10": 0.95, "PBEsol": 0.95, "rev-vdW-DF2": 0.72}, "binding per atom, against free atoms": {"r²SCAN+rVV10": 0.74, "PBEsol": 0.64, "rev-vdW-DF2": 0.38, "HSE06+D3(BJ)": 0.61}, "binding against two clusters, of 4 and 2 atoms": {"r²SCAN+rVV10": 0.67, "PBEsol": 0.71, "rev-vdW-DF2": 0.29, "HSE06+D3(BJ)": 0.57}, "binding against two clusters, of 3 and 3 atoms": {"r²SCAN+rVV10": 1.08, "PBEsol": 1.23, "rev-vdW-DF2": 0.57}}, "agreement_on_the_sign": {"heaped less flat, for the whole cluster (positive if flat is lower)": "all 3 methods agree", "binding per atom, against lone adatoms": "all 4 methods agree"}, "changes_of_form": ["In rev-vdW-DF2 the flat cluster became heaped.", "Of the flat structures that r²SCAN+rVV10 followed, 4 became heaped. So the one that is given may be barely stable, or a saddle."], "structures_in_r²SCAN+rVV10": {"surface_cell_ang": [[11.87, 0.0], [-4.94, 11.03]], "flat": {"shape": "three-dimensional", "raised_atoms": 0, "distances_between_neighbours_ang": [2.43, 2.48, 2.48, 2.51, 2.6, 2.65, 2.71, 2.74, 2.89], "each_atom's_nearest_in_the_slab_ang": ["O 2.16, H 2.36", "O 2.60, Hf 2.93", "Hf 2.94, O 2.95, H 2.98, H 3.17, O 3.18", "O 2.60, H 2.77", "H 2.35, O 2.58", "O 1.99"], "heights_over_the_clean_slab's_highest_atom_but_H_ang": [1.72, 0.96, 1.29, 1.78, 1.08, 0.78], "largest_move_of_a_slab_atom_but_H_ang": 0.25, "bader_charge_e": 0.41, "atoms'_Hirshfeld_moments_muB": [0.0, 0.0, 0.0, 0.0, 0.0, 0.0], "moment_of_the_cell_muB": 0.0, "highest_filled_and_lowest_empty_level_on_the_mesh_from_the_vacuum_eV": [-4.04, -2.98], "binding_within_the_cluster_lifted_off_and_frozen_eV": 1.13, "binding_of_that_frozen_cluster_to_the_slab_eV": 2.92, "distance_to_its_periodic_image_ang": 5.6, "atoms_from_its_middle_ang": ["Zn 1.10 1.76 0.45", "Zn -0.70 3.48 -0.31", "Zn -1.06 0.63 0.02", "Zn 1.16 -0.89 0.51", "Zn -1.27 -1.86 -0.19", "Zn 0.78 -3.13 -0.49"], "nearest_slab_atoms_ang": ["O 1.70 -4.74 -1.20", "O 2.39 2.36 -1.18", "H -3.45 -1.06 -0.56", "H 1.64 0.80 -1.63", "H 2.56 -4.92 -0.79", "O -1.63 -1.06 -2.62", "O 0.83 -2.52 -3.00", "O -1.82 2.74 -2.53", "O 1.08 0.05 -1.92", "H 3.30 2.31 -0.85", "Hf -0.56 4.33 -3.11", "Hf -0.74 0.90 -2.89", "O -4.11 -1.16 -1.27", "Hf -1.23 -3.10 -3.09", "O 0.57 2.47 -3.11", "Hf 1.91 -4.34 -3.29", "O -0.08 -4.89 -3.17"]}, "heaped": {"shape": "three-dimensional", "raised_atoms": 2, "distances_between_neighbours_ang": [2.47, 2.48, 2.5, 2.51, 2.53, 2.57, 2.6, 2.72, 2.74, 2.78], "each_atom's_nearest_in_the_slab_ang": ["O 2.04", "O 2.61, Hf 2.87", "H 2.68", "O 2.69, H 2.85", "O 2.22, H 2.50", "O 4.13"], "heights_over_the_clean_slab's_highest_atom_but_H_ang": [1.04, 1.1, 2.19, 1.47, 0.79, 3.01], "largest_move_of_a_slab_atom_but_H_ang": 0.21, "bader_charge_e": 0.29, "atoms'_Hirshfeld_moments_muB": [0.0, 0.0, 0.0, 0.0, 0.0, 0.0], "moment_of_the_cell_muB": 0.0, "highest_filled_and_lowest_empty_level_on_the_mesh_from_the_vacuum_eV": [-4.6, -2.91], "binding_within_the_cluster_lifted_off_and_frozen_eV": 2.01, "binding_of_that_frozen_cluster_to_the_slab_eV": 2.4, "distance_to_its_periodic_image_ang": 7.6, "atoms_from_its_middle_ang": ["Zn 1.65 -0.31 -0.56", "Zn -0.32 -2.01 -0.50", "Zn -0.72 0.45 0.59", "Zn -2.71 -1.35 -0.13", "Zn 0.63 2.04 -0.81", "Zn 1.48 1.19 1.41"], "nearest_slab_atoms_ang": ["O 3.25 -1.14 -1.51", "O -0.03 2.63 -2.84", "H -1.85 2.36 -0.91", "H 4.07 -1.13 -1.01", "O -0.88 -0.97 -2.82", "O -3.68 0.07 -2.21", "H -3.19 0.87 -1.86", "Hf 0.22 -2.87 -3.18", "O 2.56 3.72 -2.22", "Hf 0.39 0.55 -3.47", "O 1.50 -1.26 -3.48", "H 2.47 -3.06 -1.70", "O -2.52 2.40 -1.61", "O 2.42 1.12 -3.40", "O 2.00 -3.70 -2.25"]}}, "states_in_HSE06+D3(BJ)": {"flat": {"moment_of_the_cell_muB": 0.0, "highest_filled_and_lowest_empty_level_on_the_mesh_from_the_vacuum_eV": [-4.0, -2.66]}, "heaped": {"moment_of_the_cell_muB": 0.0, "highest_filled_and_lowest_empty_level_on_the_mesh_from_the_vacuum_eV": [-4.55, -2.55]}, "clean slab": {"band_edges_from_the_vacuum_on_a_2x2_mesh_through_Gamma_eV": [-7.74, -1.76]}, "D3's_part_of_heaped_less_flat_which_can_jump_with_coordination_eV": 0.17}, "lone_adatom": {"binding_against_the_free_atom_eV": {"r²SCAN+rVV10": 0.47, "PBEsol": 0.32, "rev-vdW-DF2": 0.29, "HSE06+D3(BJ)": 0.42}, "in_r²SCAN+rVV10": {"each_atom's_nearest_in_the_slab_ang": ["O 2.28"], "heights_over_the_clean_slab's_highest_atom_but_H_ang": [0.89], "largest_move_of_a_slab_atom_but_H_ang": 0.2, "bader_charge_e": 0.09, "atoms'_Hirshfeld_moments_muB": [0.0], "moment_of_the_cell_muB": 0.0, "highest_filled_and_lowest_empty_level_on_the_mesh_from_the_vacuum_eV": [-5.34, -2.2]}}, "free_atom's_unpaired_electrons": {"r²SCAN+rVV10": 0.0, "PBEsol": 0.0, "rev-vdW-DF2": 0.0, "HSE06+D3(BJ)": 0.0}, "bulk_metal_cohesive_energy_eV": {"r²SCAN+rVV10": 1.69, "PBEsol": 1.58, "rev-vdW-DF2": 1.1}, "clean_slab_in_r²SCAN+rVV10": {"band_edges_from_the_vacuum_on_a_2x2_mesh_through_Gamma_eV": [-7.01, -2.15]}, "other_runs": "Those of the lone adatom, the clean slab and the other references are in this pair's record of two atoms, and each smaller cluster's in its own.", "run_times": ["relaxations with a learned potential, and not DFT, 5 runs (132 atoms): 2 to 33 s each on one shared H100.", "search for a cluster's structures on the learned potential PET-MAD-S v1.6.0 (132 atoms): 811 s on 8 vCPUs (Intel Xeon).", "search for a cluster's structures on the learned potential PET-OMat-S v1.0.0 (132 atoms): 686 s on 8 vCPUs (Intel Xeon).", "r²SCAN+rVV10 points of a first look at a cluster, in the DFT code, 11 runs (132 atoms): 13 to 18 s each on one H100.", "r²SCAN+rVV10 points of a first look at a cluster (first steps chosen on PET-OMat-S v1.0.0, corrected to them), in the DFT code, 10 runs (132 atoms): 23 to 67 s each on one H100.", "r²SCAN+rVV10 points of a first look at a cluster (first steps chosen on PET-MAD-S v1.6.0, corrected to them), in the DFT code, 6 runs (132 atoms): 25 to 27 s each on one H100.", "r²SCAN+rVV10 points that relax a cluster (first steps chosen on PET-OMat-S v1.0.0, corrected to them), in the DFT code, 2 runs (132 atoms): 47 to 50 s each on one H100.", "r²SCAN+rVV10 points that relax a cluster (first steps chosen on PET-MAD-S v1.6.0, corrected to them), in the DFT code (132 atoms): 65 s on one H100.", "r²SCAN+rVV10 points that relax a cluster, in the DFT code, 5 runs (132 atoms): 15 to 30 s each on one H100.", "r²SCAN+rVV10 points that relax a cluster, with the search for lower states, in the DFT code, 2 runs (132 atoms): 51 to 65 s each on one H100.", "PBEsol points that relax a cluster, with the search for lower states, in the DFT code, 2 runs (132 atoms): 33 to 40 s each on one H100.", "rev-vdW-DF2 points that relax a cluster, with the search for lower states, in the DFT code, 2 runs (132 atoms): 48 to 51 s each on one H100.", "HSE06+D3(BJ) single point of a cluster on its slab, with the search for lower states, in the DFT code, 2 runs (132 atoms): 108 to 116 s each on one H100.", "r²SCAN+rVV10 single points of a cluster lifted off its slab, with the search for lower states, in the DFT code, 2 runs (6 atoms): 10 to 19 s each on one H100."]}